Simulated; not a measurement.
{"property": "segregation of a dopant, solute or vacancy to a planar fault", "host": "Rh", "host_structure": "fcc", "fault": "top of the slip by 1/6[1 1 -2] on (1 1 1)", "guest": "Se on a site of Rh", "series": ["Guests on sites of Rh at the top of the slip by 1/6[1 1 -2] on (1 1 1) in fcc Rh"], "definition": "A segregation energy is that of the cell with the guest at a site, less that with it at the reference, 9.9 Å from the fault's middle. A negative one means that the fault binds the guest. The crystal has slipped by 0.56 of the vector, where its energy is highest, so a negative one lowers the barrier to slip.", "method": "r²SCAN, with plane waves and PAW, in a fixed periodic cell of 120 sites, in which the faults lie 22 Å apart and the guest 9.3 Å from its images. The learned potential PET-MAD, which knows no charge, relaxed 15 starts, with the guest or its neighbours pushed off each site. r²SCAN relaxed every atom, from each ideal site, keeping each start's symmetry, with each atomic plane's centre held sideways. The plane waves faded out smoothly about a cutoff of 450 eV, with Gaussian smearing of 0.2 eV, and energies are taken to zero width. It was relaxed on 4×4×1 k-points, and its energy is on 7×7×2. The DFT code's search for lower electronic states ran on each final structure, on the coarser mesh, and included magnetic ones. PBEsol and RPBE repeated the main sites as single points on r²SCAN's structures, at 360 and 360 eV. The structures were scaled by 0.995 for PBEsol and 1.014 for RPBE, which brings the pure host to that functional's own volume. There is no spin–orbit coupling, and no vibration or temperature. Neighbours are listed out to 3.28 Å, or to 1.22 times the nearest one's distance if that is more.", "known_errors": "These segregation energies haven't been checked against measurements. Wider or longer cells, or denser k-meshes, moved the energies of ten substitutional solutes in nonmagnetic elemental metals by 0.005 eV (5%) on average, and at most by 0.02. Larger cells weren't tried in compounds. A search with three times the starts and no symmetry changed one of 13 cases drawn at random, none of them an interstitial, by over 0.01 eV. That was Ni in TiN, by 0.06, which can leave its site in several directions. A metal's expansion is an estimate, corrected by the finer mesh's stress and a guessed stiffness, and can differ by 0.05 Å from its relaxed structure's.", "segregation_energy_on_the_site_nearest_the_fault's_middle_eV": {"r2SCAN": -0.323, "PBEsol": -0.325, "RPBE": -0.293}, "agreement": "The methods agree on the sign. They span 0.032, or 10% of their mean size.", "sites": [{"height_ang": -1.14, "segregation_energy_eV": {"r2SCAN": -0.323, "PBEsol": -0.325, "RPBE": -0.293}, "r2SCAN": {"without_the_guest": {"neighbours_ang": "2 Rh at 2.649, 3 Rh at 2.680, 6 Rh at 2.688, 1 Rh at 3.193", "bader_charge_e": -0.01}, "neighbours_ang": "2 Rh at 2.619, 1 Rh at 2.622, 1 Rh at 2.629, 1 Rh at 2.689, 1 Rh at 2.699, 2 Rh at 2.742, 1 Rh at 2.751, 1 Rh at 2.756, 1 Rh at 2.776, 1 Rh at 3.259", "move_off_the_site_ang": 0.07, "bader_charge_e": -0.12, "segregation_on_the_coarser_mesh_eV": -0.326}}, {"height_ang": -3.32, "segregation_energy_eV": {"r2SCAN": -0.091, "PBEsol": -0.089, "RPBE": -0.087}, "r2SCAN": {"without_the_guest": {"neighbours_ang": "3 Rh at 2.680, 9 Rh at 2.687", "bader_charge_e": 0.01}, "neighbours_ang": "1 Rh at 2.552, 1 Rh at 2.573, 1 Rh at 2.580, 2 Rh at 2.648, 2 Rh at 2.715, 2 Rh at 2.780, 1 Rh at 2.855, 1 Rh at 2.861, 1 Rh at 2.907", "move_off_the_site_ang": 0.21, "bader_charge_e": -0.08, "segregation_on_the_coarser_mesh_eV": -0.095}}, {"height_ang": -5.52, "segregation_energy_eV": {"r2SCAN": 0.026}, "r2SCAN": {"without_the_guest": {"neighbours_ang": "12 Rh at 2.687", "bader_charge_e": 0.0}, "neighbours_ang": "1 Rh at 2.672, 3 Rh at 2.678, 1 Rh at 2.692, 1 Rh at 2.700, 1 Rh at 2.709, 3 Rh at 2.738, 1 Rh at 2.755, 1 Rh at 2.766", "move_off_the_site_ang": 0.05, "bader_charge_e": -0.12, "segregation_on_the_coarser_mesh_eV": 0.023}}, {"height_ang": -7.71, "segregation_energy_eV": {"r2SCAN": 0.009}, "r2SCAN": {"without_the_guest": {"neighbours_ang": "12 Rh at 2.688", "bader_charge_e": 0.0}, "neighbours_ang": "1 Rh at 2.685, 1 Rh at 2.692, 1 Rh at 2.697, 2 Rh at 2.702, 2 Rh at 2.713, 1 Rh at 2.719, 3 Rh at 2.728, 1 Rh at 2.749", "move_off_the_site_ang": 0.03, "bader_charge_e": -0.12, "segregation_on_the_coarser_mesh_eV": 0.013}}, {"height_ang": -9.91, "role": "the reference", "stands_at_eV": 0.0, "r2SCAN": {"without_the_guest": {"neighbours_ang": "12 Rh at 2.688", "bader_charge_e": 0.0}, "neighbours_ang": "1 Rh at 2.677, 1 Rh at 2.690, 2 Rh at 2.697, 1 Rh at 2.704, 3 Rh at 2.721, 2 Rh at 2.726, 1 Rh at 2.732, 1 Rh at 2.742", "move_off_the_site_ang": 0.03, "bader_charge_e": -0.12}}], "change_in_the_fault's_energy_for_each_percent_of_those_sites_mJ_per_m2": {"about": "It's an estimate for dilute guests spread at random, with no segregation. One part sums the energies on the 6 atomic planes of Rh nearest the fault, and is uncertain by about 1.4, from the reference alone. The other is from the fault's own stress, as each per cent changes the lattice by +0.063%, taken as alike along all axes.", "r2SCAN": -20.1, "its_parts": {"from_the_sites": -19.9, "from_the_lattice": -0.2}}, "relaxation_volume_at_the_reference_from_the_cell's_pressure_r2SCAN_ang3": 2.6, "clean_fault_r2SCAN": {"energy_mJ_per_m2": 496, "expansion_along_the_normal_ang": 0.06, "volume_for_each_site_ang3": 13.77}, "perfect_crystal_r2SCAN": {"space_group": "Fm-3m (225)", "unstrained_cell_to_which_the_indices_refer": {"a_ang": 3.801, "b_ang": 3.801, "c_ang": 3.801, "alpha": 90.0, "beta": 90.0, "gamma": 90.0}, "bulk_modulus_at_fixed_shape_and_sites_GPa": 281}, "structures_r2SCAN": {"about": "The atoms are those nearest the guest, in Å from it, with z along the fault's normal.", "cell_ang": [[8.063, -4.655, 0.0], [0.0, 9.311, 0.0], [-0.591, 1.21, 22.007]], "at_a_height_of_-1.14_ang": ["Se 0.000 0.000 0.000", "Rh -0.654 1.183 2.241", "Rh 0.693 -1.150 2.251", "Rh 2.622 -0.032 0.000", "Rh 1.275 2.299 -0.002", "Rh 1.288 -0.814 -2.216", "Rh -0.070 1.536 -2.218", "Rh 1.289 -2.417 -0.028", "Rh -1.404 -2.357 -0.012", "Rh -2.751 -0.024 -0.014", "Rh -1.458 2.338 -0.034", "Rh -1.425 -0.813 -2.240", "Rh -2.021 -1.158 2.280", "Rh 2.047 1.190 2.296", "Rh 2.621 1.521 -2.195", "Rh -0.064 -3.128 -2.202", "Rh -2.749 1.521 -2.202", "Rh -0.655 -3.480 2.270", "Rh -3.348 1.186 2.270", "Rh 3.383 -1.149 2.275", "Rh 0.689 3.517 2.274", "Rh -0.655 -0.370 4.443", "Rh 3.972 2.301 -0.008", "Rh 3.956 -2.357 -0.011", "Rh 3.973 -0.806 -2.201", "Rh -0.069 4.617 -0.013", "Rh 2.035 -3.472 2.268", "Rh -1.996 3.510 2.267", "Rh 1.281 0.747 -4.399", "Rh 2.633 -3.136 -2.205"], "at_the_reference": ["Se 0.000 0.000 0.000", "Rh -1.341 -2.316 0.014", "Rh 1.366 -2.318 0.016", "Rh -2.696 0.027 0.013", "Rh -1.345 -0.759 -2.211", "Rh 1.365 -0.756 -2.208", "Rh 2.719 0.027 0.016", "Rh 0.011 -1.543 2.239", "Rh 0.010 1.592 -2.209", "Rh -1.342 2.370 0.011", "Rh -1.342 0.805 2.233", "Rh 1.364 2.367 0.013", "Rh 1.367 0.807 2.235", "Rh 0.011 -3.076 -2.183", "Rh -2.674 -1.525 2.210", "Rh -2.673 1.573 -2.182", "Rh 2.693 -1.525 2.209", "Rh 2.694 1.572 -2.181", "Rh 0.010 3.121 2.207", "Rh 0.011 -4.630 0.013", "Rh -4.019 -2.303 0.013", "Rh -2.683 -3.082 -2.187", "Rh 0.010 -1.527 -4.388", "Rh 2.704 -3.084 -2.186", "Rh 1.354 -3.862 2.212", "Rh -1.334 0.799 -4.388", "Rh -4.022 2.352 0.013", "Rh 1.354 0.798 -4.388", "Rh 4.047 -0.757 -2.185", "Rh -4.027 0.803 2.211"]}, "run_times": ["r²SCAN relaxation of the perfect crystal, in the DFT code (1 atoms): 13 s on 8 vCPUs (AMD EPYC).", "r²SCAN single points of the perfect crystal, in the DFT code (10 atoms): 175 s on 8 vCPUs (AMD EPYC).", "r²SCAN relaxations and single points along a slip, in the DFT code, 2 runs (10 atoms): 179 to 1,861 s each on 16 vCPUs (AMD EPYC).", "a search of a guest's sites and forms on the learned potential PET-MAD (120 atoms): 59 s on 16 vCPUs (AMD EPYC).", "r²SCAN runs of the wide cell without a guest, in the DFT code, 2 runs (120 atoms): 177 to 1,125 s each on 16 vCPUs (AMD EPYC).", "r²SCAN relaxation and single point of a guest at one site, in the DFT code, 5 runs (120 atoms): 1,650 to 5,451 s each on 16 vCPUs (AMD EPYC, Intel Xeon).", "PBEsol search for the perfect crystal's volume, in the DFT code (1 atoms): 7 s on 8 vCPUs (AMD EPYC).", "PBEsol single points on r²SCAN's structures, in the DFT code, 3 runs (120 atoms): 1,881 to 2,427 s each on 16 vCPUs (Intel Xeon).", "RPBE search for the perfect crystal's volume, in the DFT code (1 atoms): 8 s on 8 vCPUs (AMD EPYC).", "RPBE single points on r²SCAN's structures, in the DFT code, 3 runs (120 atoms): 1,161 to 2,356 s each on 16 vCPUs (Intel Xeon)."]}